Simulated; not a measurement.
{"formula": "Ca3Ni8Au", "space_group": "R3m", "property": "plasma frequency and Fermi velocity", "method": {"name": "r²SCAN", "program": "The DFT code and BoltzTraP2 26.3.1", "known_error": "In our tests on 28 metals, its plasma frequencies missed the measured ones by 13% in the median and were mostly too high, most of all in the magnets Fe and FeSn, at 1.7 and 2.6 times the measured."}, "notes": ["BoltzTraP2 interpolated the bands from 826 irreducible k-points. The sums over the Fermi surface are at 300 K, without spin–orbit coupling. The plasma frequency is Drude's, unscreened. All electrons are taken to have one mean free path λ, which isn't calculated. Correlations that make electrons heavier are left out.", "These are the figures of the magnetic order that is given, and can change much with that order."], "caution": "The crystal's structure or ground state is in some doubt; see the notes after the results.", "values": {"plasma_frequency_eV": 2.5, "rms_fermi_velocity_1e5_m_per_s": 2.16, "resistivity_times_mean_free_path_1e-16_ohm_m2": 20.5, "lowest_plasma_frequency_eV": 2.06, "highest_plasma_frequency_eV": 2.7, "resistivity_times_mean_free_path_along_best_axis_1e-16_ohm_m2": 18.2, "resistivity_times_mean_free_path_along_worst_axis_1e-16_ohm_m2": 27.6, "spin_polarisation_of_current_percent": -25}, "structure": {"cell": {"a": 4.955, "c": 24.382}, "sites": [["Ca", "3a", 0, 0, 0], ["Ca", "3a", 0, 0, 0.1282], ["Ca", "3a", 0, 0, 0.5089], ["Ni", "3a", 0, 0, 0.316], ["Ni", "3a", 0, 0, 0.8163], ["Ni", "9b", 0.1686, 0.8314, 0.3977], ["Ni", "9b", 0.166, 0.834, 0.9011], ["Au", "3a", 0, 0, 0.6306]], "relaxed_in": "r²SCAN", "starting_structure": "a guess, made by putting other elements into a known structure and scaling its cell"}, "ground_state": {"method": "r²SCAN", "program": "dft", "energy_above_hull_meV_per_atom": 102, "magnetic_order": "ferromagnetic", "kind_of_order_is_decided_in_this_method": false}, "notes_on_the_results": {"notes": ["The plasma frequency is 2.70 eV in the ab plane and 2.06 along c, with a root mean square of 2.50.", "The resistivity times λ is 18.2 × 10⁻¹⁶ Ω m² in the ab plane and 27.6 along c, with a harmonic mean of 20.5.", "The mean plasma frequency is 1.53 eV for the majority spin and 1.98 eV for the minority spin, which add in squares. In these sums the two spins have 0.13 and 0.61 states per eV and atom, with root-mean-square velocities of 3.14 and 1.89 × 10⁵ m/s. With one relaxation time, the current's spin polarisation is 25%, in favour of the minority spin.", "The remaining notes are on the crystal's structure and ground state.", "The magnetic order is undecided, since the lowest states are too close to rank with confidence. DFT often gives a metal weak moments that the real one lacks, so this one's may not be real."]}, "run_times": {"this_property": ["r²SCAN single point with band energies, 8 runs (12 atoms, 512 k-points, spin-polarised): from 22 s (bands at 58 k-points) to 1.7 min (bands at 320 k-points) on 16 vCPUs (AMD EPYC), summing to 8.2 min.", "BoltzTraP2, band interpolation and Boltzmann transport, 4 runs (12 atoms): from 7 s (19 bands, 58 irreducible k-points) to 10 s (20 bands, 826 irreducible k-points) on 4 vCPUs (AMD EPYC), summing to 31 s.", "Together these used 2.2 vCPU-hours."]}}